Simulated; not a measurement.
{"film": "amorphous In–Ga–Zn oxide (In:Ga:Zn = 3:2:1)", "defect": "one added F", "series": "Added F atoms in amorphous In–Ga–Zn oxide (In:Ga:Zn = 3:2:1), from site to site", "method": "Plane-wave PAW DFT in our DFT code, at the one k-point (¼, ¼, ¼) and at the film's own fixed lattice. r²SCAN found the structures, with the middle of a smooth cutoff at 330 eV in the searches and then at 540 eV. HSE06, DD-PBE0 and HISS are single points at those structures, at 510 eV. DD-PBE0 has 1/ε∞ = 0.267 of exact exchange, by the film's calculated ε∞, and HISS is a double range-separated hybrid. An even number of electrons was relaxed without spin, and then tested for a lower magnetic state in r²SCAN, but not in the hybrids. \"HSE06, relaxed\" is no single point, but has each structure converged again in HSE06. At each charge DFT relaxed starting structures about the site. Where a first round of those gave a form of the wanted sort, with an even number of electrons, a learned potential proposed more. The lowest form of that sort was taken, which needn't be the lowest in the cell. Where hops were searched, it then settled, step by step, into any lower minimum that it reaches with its charge kept, either over less than 0.2 eV or, if that minimum is no hop away, by a way no higher than its lowest hop. The film wasn't annealed about it. Only the ion F⁻ was searched, between the film's atoms or in the place of an O that it pushes out. The first starts lay within about 3.5 Å of the chosen O, and were followed wherever they relaxed to. A hop moves the defect by over 1.5 Å, or changes which anions are bonded to each other. It keeps its charge all the way, and in r²SCAN has a barrier back of at least 0.15 eV. Ways on which the charge leaves for a band weren't aimed at, and don't count. A move of under 2.5 Å counts only if the ion both loses a metal and gains one. Changing places with an O was hardly searched. A hop may only cross the void that it's in, and leaving that can take several times as much, so the lowest doesn't show how mobile it is. A hop's barrier is r²SCAN's highest saddle over the start, with no zero-point energy or correction for images. Where it has several, those within 0.1 eV of that one were tested too, and some lower ones, as where its prefactor is large. Its rate adds the waiting time over any of them that lengthens the wait by a quarter or more in some method. An untested one may still be the slowest. A rate is along that one way, and counts no time in any minimum but the start. A hop's end may fall further. A single hop may be undone, so these aren't the activation energies of diffusion. Climbing-image nudged elastic bands (NEBs) ran towards the likeliest neighbouring minima. A saddle was sought at each hump, and any that converged was relaxed down both sides, until saddles, or NEBs with no hump, joined the two ends, or a few rounds had run. The lowest hops found are given, with each sort of end in turn. Rates are from harmonic transition-state theory with quantum modes and no thermal expansion, times Skodje and Truhlar's tunnelling factor for a parabolic barrier. A prefactor is one saddle's rate divided by exp(−barrier/kT), so it includes the zero-point energy, which the barrier leaves out. Every method's rate has r²SCAN's prefactor, in which any other mode within 15 cm⁻¹ of zero counts as 15. The modes are the whole cell's, at the lower cutoff. Structures and charges are r²SCAN's. A way that was still unjoined after a few rounds of NEBs was dropped, unless those put it under every joined hop, in which case more were run. In, Ga and Zn count as bonded to O, F or N within 2.65, 2.35 and 2.5 Å, and to Cl within 0.35 more. Two anions are bonded within 2.1 Å, or 2.3 with Cl. A metal's count of O leaves out an added O₂. Its bond to O is broken or made if it passes that length by 0.15 Å on both sides.", "film's_making": "The film is modelled by 8 cubic, periodic and stoichiometric cells of 174 atoms, with no surface and no hydrogen of their own. A learned potential cooled each from a melt, at 10 K/ps from 1,900 to 700 K, at no pressure. r²SCAN relaxed the cells to zero pressure, though a cube keeps a shear stress of about 1 GPa, and aged them: it put a vacancy (neutral, and +2) or a proton at each O, or a hydride beside each metal atom, relaxed, undid that and relaxed again, and kept any form that was over 0.04 eV lower with no O–O or metal–metal bond. A wider search can still find lower ones. A sputtered or ALD film isn't made so, and its structure may differ.", "known_errors": "At 14 sites of seven such defects in two compositions, r²SCAN's search was repeated with about twice the starts and paths. Two, of F and Cl in an O's place, found lower starts and hadn't ended. Of the others' 14 lowest barriers, eight stayed within 0.05 eV, and six fell, by 3 to 23%, so a lower hop is often missed. Converged again in cells four times as large, in r²SCAN at the lower cutoff, 13 barriers moved by 0.06 eV (root mean square; 4% of their mean), and one of them by about 20%. Another, which moves 26 atoms, didn't converge there. At the same structures, 94 r²SCAN barriers, none of them O₂'s, differed in VASP by 0.05 eV (root mean square; 4% of their mean), and the oxide ion's by 9%. Against the RPA at the same structures, 131 barriers of F, Cl, N₂ and the oxide ion differed by 8% in r²SCAN, 4% in HSE06, 5% in DD-PBE0 and 14% in HISS (root mean squares, over their mean of 1.3 eV). These defects' prefactors weren't tested, and nor was the harmonic approximation.", "lab_check": "We know of no measured barrier or rate that is surely this defect's, so these values are unchecked.", "cell": {"atoms": "In36 Ga24 Zn12 O102", "side_Å": 13.03, "film's_density_g/cm³": 6.15}, "site": "cell 4, site 122, an O that was chosen at random, apart from its cell's others", "charges": [{"charge": "−1", "start": {"it_is": "a fluoride ion", "its_anions": [{"atom": "F", "its_metals_(and_how_many_O_each_has)": "Ga at 1.91 Å (5 O), In at 2.49 Å (5 O)", "Bader_charge_e": -0.8}]}, "search": "21 relaxations at neighbouring places, 32 NEBs and 21 saddles, some of which may be the same", "hops": [{"hop": "F moves to another place", "its_move_Å": 3.51, "its_metals": {"kept": "none", "lost": "InGa", "gained": "In3"}, "saddles_on_the_way": 1, "film's_change": {"furthest_move": "F by 3.51 Å", "move_over_0.5_Å": "1 F, 1 In and 2 O", "bonds_broken": "3 In–O and 1 Zn–O", "bonds_made": "2 In–O"}, "saddle": {"its_unstable_mode_moves_most": "F", "its_anions": [{"atom": "F", "its_metals_(and_how_many_O_each_has)": "In at 2.05 Å (4 O)", "Bader_charge_e": -0.8}], "atoms_within_3.5_Å_of_the_moving_F_xyz": "F 0.00 0.00 0.00; In 0.44 -1.56 1.26; O -1.25 -0.24 -2.11; O 0.03 0.28 2.46; O -1.12 2.24 -0.09; O 1.13 -2.23 -0.64; Ga -1.18 1.54 -1.77; In -1.95 1.13 1.46; In 0.36 -1.67 -2.49; O -1.57 -2.53 0.87; In -2.70 -1.62 -0.78; O -3.20 -0.60 1.03", "imaginary_wavenumber_cm⁻¹": 132}, "end": {"it_is": "a fluoride ion", "its_anions": [{"atom": "F", "its_metals_(and_how_many_O_each_has)": "In at 2.18 Å (4 O), In at 2.19 Å (6 O), In at 2.25 Å (5 O)", "Bader_charge_e": -0.79}]}, "end_over_the_start_eV": {"r²SCAN": 0.74, "HSE06": 0.76, "DD-PBE0": 0.74, "HISS": 0.61, "HSE06, relaxed": 0.79}, "barrier_eV": {"r²SCAN": 1.44, "HSE06": 1.49, "DD-PBE0": 1.49, "HISS": 1.48, "HSE06, relaxed": 1.52}, "barrier's_range_across_methods": {"eV": 0.07, "percent_of_their_mean": 5}, "zero-point_change_eV": 0.01, "rates": {"100 °C": {"prefactor_THz": 1.9, "log10_of_the_rate_per_second": {"r²SCAN": -7.2, "HSE06": -7.9, "DD-PBE0": -7.8, "HISS": -7.7, "HSE06, relaxed": -8.2}, "range_in_decades": 1.0}, "250 °C": {"prefactor_THz": 2.1, "log10_of_the_rate_per_second": {"r²SCAN": -1.6, "HSE06": -2.1, "DD-PBE0": -2.0, "HISS": -2.0, "HSE06, relaxed": -2.3}, "range_in_decades": 0.7}, "400 °C": {"prefactor_THz": 2.2, "log10_of_the_rate_per_second": {"r²SCAN": 1.5, "HSE06": 1.1, "DD-PBE0": 1.2, "HISS": 1.2, "HSE06, relaxed": 1.0}, "range_in_decades": 0.5}}}, {"hop": "F moves to another place", "its_move_Å": 5.14, "its_metals": {"kept": "none", "lost": "InGa", "gained": "InZn"}, "saddles_on_the_way": 2, "film's_change": {"furthest_move": "F by 5.14 Å", "move_over_0.5_Å": "1 F, 3 O, 2 In and 1 Zn", "bonds_broken": "2 In–O and 1 Zn–O", "bonds_made": "3 In–O"}, "saddle": {"its_unstable_mode_moves_most": "F", "its_anions": [{"atom": "F", "its_metals_(and_how_many_O_each_has)": "Ga at 1.99 Å (5 O), Zn at 2.22 Å (4 O)", "Bader_charge_e": -0.81}], "atoms_within_3.5_Å_of_the_moving_F_xyz": "F 0.00 0.00 0.00; Ga -1.87 0.08 -0.68; Zn -0.12 2.07 0.77; O -1.22 1.88 -0.89; O 0.92 -1.35 2.01; O -2.08 -1.48 0.51; Zn 0.53 1.69 -1.90; O -1.28 -1.04 -2.20; O 1.77 1.86 1.30; Zn 0.53 -1.34 -2.60; In 1.20 -2.73 0.47; O 2.38 1.27 -1.56; O 1.78 -2.15 -1.44; In -1.16 -1.85 2.49; In 2.30 0.08 2.48; O -3.33 0.92 0.52", "imaginary_wavenumber_cm⁻¹": 52}, "end": {"it_is": "a fluoride ion", "its_anions": [{"atom": "F", "its_metals_(and_how_many_O_each_has)": "Zn at 2.11 Å (3 O), In at 2.15 Å (5 O)", "Bader_charge_e": -0.8}]}, "end_over_the_start_eV": {"r²SCAN": 1.09, "HSE06": 1.13, "DD-PBE0": 1.12, "HISS": 1.1, "HSE06, relaxed": 1.16}, "barrier_eV": {"r²SCAN": 1.45, "HSE06": 1.47, "DD-PBE0": 1.47, "HISS": 1.5, "HSE06, relaxed": 1.49}, "barrier's_range_across_methods": {"eV": 0.05, "percent_of_their_mean": 3}, "zero-point_change_eV": -0.01, "rates": {"100 °C": {"prefactor_THz": 3.1, "log10_of_the_rate_per_second": {"r²SCAN": -7.1, "HSE06": -7.4, "DD-PBE0": -7.3, "HISS": -7.8, "HSE06, relaxed": -7.6}, "range_in_decades": 0.7}, "250 °C": {"prefactor_THz": 3.1, "log10_of_the_rate_per_second": {"r²SCAN": -1.5, "HSE06": -1.7, "DD-PBE0": -1.7, "HISS": -2.0, "HSE06, relaxed": -1.8}, "range_in_decades": 0.5}, "400 °C": {"prefactor_THz": 3.2, "log10_of_the_rate_per_second": {"r²SCAN": 1.6, "HSE06": 1.5, "DD-PBE0": 1.5, "HISS": 1.2, "HSE06, relaxed": 1.4}, "range_in_decades": 0.4}}}], "barriers_of_the_other_hops_that_were_found,_in_r²SCAN_at_the_lower_cutoff_eV": [1.76, 1.98, 2.76, 2.81]}], "note_on_the_runs": "A run of rough relaxations has up to four, with the time of all and the steps of the longest.", "run_times": ["rough r²SCAN relaxations of a search, in our DFT code, 6 runs (175 atoms): 276 to 1,116 s each on 4 vCPUs (AMD EPYC, AMD EPYC 9755, Intel Xeon).", "rough r²SCAN bands, with their saddles and descents, in our DFT code, 32 runs (175 atoms): 221 to 6,474 s each on 4 vCPUs (AMD EPYC, AMD EPYC 9755, Intel Xeon).", "r²SCAN saddle search and single point, in our DFT code, 2 runs (175 atoms): 307 to 314 s each on 8 vCPUs (AMD EPYC 9755).", "single points in HSE06, DD-PBE0, HISS, with the search for lower states, in our DFT code, 4 runs (175 atoms): 41 to 74 s each on one H100.", "HSE06 saddle search and single point, in our DFT code, 2 runs (175 atoms): 30 to 36 s each on one H100.", "r²SCAN relaxation and single point, in our DFT code, 2 runs (175 atoms): 269 to 378 s each on 8 vCPUs (AMD EPYC 9755).", "HSE06 relaxation and single point, in our DFT code, 2 runs (175 atoms): 23 to 24 s each on one H100.", "the whole cell's rough r²SCAN force constants, by finite differences, in our DFT code, 3 runs (175 atoms): 215 to 225 s each on one H100."]}